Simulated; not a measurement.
{"formula": "NH4Te2·NH3", "space_group": "P1", "property": "orbital make-up of the electronic states", "method": {"name": "r²SCAN+rVV10, with Löwdin's projections of the states", "program": "our DFT code", "known_error": "In our tests on 61 crystals, our DFT code and VASP agreed within 0.05 eV on a centre and 1 point on a share nine times in ten, but another choice of orbitals often changes a share by 10 to 60% of itself, and typically moves a centre by 0.1 eV, or by 0.3 for an early metal's d and 0.7 for a metal's p."}, "notes": ["Our DFT code projects the states on free atoms' orbitals, made orthogonal by Löwdin's method, and our own script averages over energy, so counts and shares are approximate.", "A shell's centre is the mean energy of the middle 80% of its filled states, over all its element's atoms, and its marks are the means around their 10% and 90% points. Its count includes its share of the bonds, so a formally empty shell has one too.", "What a shell has below the lowest energy that is counted, as in the 2s bands of N, O and F, is left out, so its count can be short.", "Energies are from the Fermi level, and states are counted down to −12 eV, or −17 for Te 5s. A shell may have gaps between its marks, so its centre is a mean and needn't be a level. Weight in a distant band can pull a mark far out, and the centre too.", "Densities of states are of both spins, and are converged to about 5%, except beside narrow peaks and in dips. Those at the Fermi level are averaged over about 0.1 eV, so beside a steep edge they take in its tail.", "The rest of the states lies in shells that aren't named, such as most elements' outer s, or in no orbital, as between the atoms.", "These states are calculated without spin–orbit coupling, which would split Te 5p."], "structure": {"cell": {"a": 4.892, "b": 5.17, "c": 6.106, "alpha": 98.58, "beta": 94.15, "gamma": 102.18}, "sites": [["N", "1a", 0, 0, 0], ["N", "1a", 0.3282, 0.4594, 0.9228], ["H", "1a", 0.1268, 0.1901, 0.9647], ["H", "1a", 0.1197, 0.9304, 0.1133], ["H", "1a", 0.2373, 0.5389, 0.801], ["H", "1a", 0.383, 0.5994, 0.0642], ["H", "1a", 0.5085, 0.4194, 0.8677], ["H", "1a", 0.8256, 0.0321, 0.073], ["H", "1a", 0.9403, 0.8615, 0.856], ["Te", "1a", 0.5392, -0.002, 0.4698], ["Te", "1a", 0.8171, 0.5256, 0.4449]], "relaxed_in": "r²SCAN+rVV10", "starting_structure": "a guess, made by putting other elements into another crystal's structure, and relaxing or resizing it with learned potentials"}, "values": {"filled_shells": {"N 2p": {"electrons_per_atom": 4.3, "centre_eV": -8.09, "lower_mark_eV": -9.7, "upper_mark_eV": -3.4}, "H 1s": {"electrons_per_atom": 0.5, "centre_eV": -8.94, "lower_mark_eV": -9.8, "upper_mark_eV": -7.1}, "Te 5s": {"electrons_per_atom": 1.9, "centre_eV": -10.77, "lower_mark_eV": -12.3, "upper_mark_eV": -7.5}, "Te 5p": {"electrons_per_atom": 4.3, "centre_eV": -2.16, "lower_mark_eV": -4.7, "upper_mark_eV": -0.4}}, "states_at_the_fermi_level_per_eV_per_atom": 0.11, "mean_states_per_eV_per_atom_in_ranges_from_the_fermi_level": {"−1.5 to 0 eV": 0.19, "−0.3 to 0 eV": 0.17, "0 to 0.3 eV": 0.066, "0 to 1.5 eV": 0.055}, "shares_at_the_fermi_level_percent": {"Te 5p": 93, "Te 5s": 3, "N 2p": 1, "H 1s": 1, "the rest": 3}, "states_at_the_fermi_level_per_eV_per_atom_of_its_element": {"N 2p": 0.007, "H 1s": 0.002, "Te 5s": 0.017, "Te 5p": 0.58}}, "ground_state": {"method": "r²SCAN+rVV10", "program": "our DFT code", "energy_above_hull_meV_per_atom": 10, "magnetic_order": "none"}, "notes_on_the_results": {"notes": ["Within 1.5 eV of the Fermi level the density of states, per eV and atom and averaged over about 0.1 eV, is highest (0.26) at −0.65 eV. It stays above half of that from −1.33 to −0.03 eV. Within 1.5 eV of the Fermi level it is lowest (0.045) at +0.60 eV."]}, "run_times": {"this_property": ["Our DFT code, r²SCAN+rVV10 single point with density of states (11 atoms, 336 k-points, 2,002-point k-mesh for the density of states): 32 s on 16 vCPUs (AMD EPYC)."]}}